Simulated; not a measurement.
{"step": "NH* + O* → OH* + N*", "face": "Ni₂Al₃(10-11)", "method": "r²SCAN+rVV10 single points in two plane-wave PAW programs, our DFT code and VASP 6.6.1 (at 600 eV, mostly on its GW or hard potentials, with real-space projectors and from a rough start in RPBE), on a saddle and the minima on its two sides, as rev-vdW-DF2 made them from a learned potential's path. They share the slab of 90 atoms, the k-mesh and the smearing. Both values are without spin, so that they can be compared. rev-vdW-DF2 found no moment at the saddle, though r²SCAN may have a lower, magnetic state. The minima needn't be the lowest states of the reactants and products, and a star marks what is adsorbed. This tests the programs, and says nothing of the functional's own error.", "bonded": {"before": "N to 3 Al; O to 2 Al", "top": "N to 3 Al; H to 1 Al; O to 2 Al", "after": "N to 4 Al; O to 2 Al"}, "top_above_the_minimum_before_it_eV": {"our DFT code": 0.667, "VASP": 0.659, "difference": "0.008 eV, 1.2% of their mean size"}, "top_above_the_minimum_after_it_eV": {"our DFT code": 1.72, "VASP": 1.718, "difference": "0.002 eV, 0.1% of their mean size"}, "run_times": ["r²SCAN+rVV10 single point on a slab in our DFT code, with a search for lower electronic states, 3 runs (93 atoms): 147 to 193 s each on 16 vCPUs (AMD EPYC, Intel Xeon)."]}